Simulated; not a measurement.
{"formula": "Nb2Ni9Au", "space_group": "P4/mmm", "property": "Bader charges", "method": {"name": "r²SCAN, with Bader's analysis of the density", "program": "our DFT code", "known_error": "In our tests on over 100 crystals, our DFT code's and VASP's mean charges of an element differed by 0.01 e in the median, and by about 0.3 e at most, in perchlorates, where our DFT code's match a calculation with all the electrons."}, "notes": ["Sites are numbered by element in the order of the structure's list, and are given only where an element's atoms differ by 0.05 e or more.", "A Bader charge is not an oxidation state: in a salt it's usually smaller, and in an alloy it also counts how the atoms share the space.", "Our own script averages the atoms' charges, and gives any maximum of the density on a bond between two like atoms of a non-metal or metalloid to those atoms.", "Electrons between the atoms, as in an electride, count as an atom's unless the density has a maximum there.", "The values leave out spin–orbit coupling."], "structure": {"cell": {"a": 3.644, "c": 10.938}, "sites": [["Nb", "2g", 0, 0, 0.3289], ["Ni", "1c", 0.5, 0.5, 0], ["Ni", "2e", 0, 0.5, 0.5], ["Ni", "2h", 0.5, 0.5, 0.3376], ["Ni", "4i", 0, 0.5, 0.1736], ["Au", "1a", 0, 0, 0]], "relaxed_in": "r²SCAN", "starting_structure": "a guess, made by putting other elements into a known structure and scaling its cell"}, "values": {"mean_charges_e": {"Nb": 1.28, "Ni": -0.22, "Au": -0.56}, "charges_of_unlike_sites_e": {"Ni1": 0.17, "Ni2": -0.4, "Ni3": -0.38, "Ni4": -0.15}, "mean_basin_volumes_Å3": {"Nb": 12.1, "Ni": 11.5, "Au": 17.1}}, "ground_state": {"method": "r²SCAN", "program": "our DFT code", "energy_above_hull_meV_per_atom": 53, "magnetic_order": "none"}, "run_times": {"this_property": ["Our DFT code, r²SCAN single point with Bader charges (12 atoms, 784 k-points): 58 s on 4 vCPUs (AMD EPYC)."]}}